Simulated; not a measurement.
{"property": "local vibrational modes of a defect", "host": "zinc-blende GaAs", "formula": "GaAs", "defect": "B on a site of Ga paired with Mg on a site of Ga", "symbol": "B_Ga–Mg_Ga", "charge": "-1", "space_group_of_the_host": "F-43m", "series": ["Local modes of B on a site of Ga paired with another defect, in zinc-blende GaAs", "Local modes of B_Ga–Mg_Ga in zinc-blende GaAs, by charge", "Local modes of B_Ga–Mg_Ga(-1) across hosts"], "method": "Every value is calculated by DFT, and not measured, in the plane-wave PAW program VASP 6.6.1, and is in the meta-GGA r²SCAN unless it's under another method's name. The cell has 64 sites, on the lattice of r²SCAN in our DFT code, with a shifted 2×2×2 k-mesh, a cutoff of 500 eV and the PAW files As_GW, B_GW, Ga_d_GW and Mg. Its charge has a uniform background, and its forces no correction for that. Each run began with a rough one in PBEsol, from neutral atoms, whose mismatch in charge can set off a BRMIX warning there. The form and spin that it starts from were the lowest at this charge in HSE06, in a search of many sites, shapes and spins in our DFT code, on an earlier build, in which this charge is stable for some Fermi levels. That leaves out states whose carrier spreads into the host's bands. Such a search misses a lower form in about 4% of cases. r²SCAN relaxed that start, and moved each light atom (B#2 and Mg#1) by ±0.02 Å along three axes. The other force constants began as the perfect supercell's in r²SCAN, with guessed springs for new bonds. Those that a local mode needs were then calculated, by further moves along it, until at least 95% of it lay along calculated moves. That analysis is by our own code. To compare methods, r²SCAN, the screened hybrid HSE06 and the GGAs PBEsol and RPBE were each set to relax the defect in a cell of 64 sites with one k-point, and to move it there along the highest of those modes, up to three (only the highest of a degenerate set), allowing for a small change in their shape. All keep that one lattice. Each method's own would change its values. There is no dispersion term, spin–orbit coupling, temperature or zero-point expansion of the lattice.", "lab_check": "For modes of heavier atoms, r²SCAN passed a check against 45 measured lines in semiconductors, with none in an oxide. It found no mode for one. Its harmonic values of the rest were 2.0% off on average and 9% at worst, and its changes between defects in one host were 8% off, with the right sign in 269 of the 270 that were over 3%. HSE06 was about 2% off, and PBEsol and RPBE 3 to 4% too low. Over both H and heavier atoms, 45 isotope shifts were 4.6% off. Most of the measured lines were read in abstracts, reviews and tables, and no mode in a gap of the host's bands was among them.", "known_error": "No larger cell was tried in this host. In silicon, a cell of this size with this k-mesh mostly gave wavenumbers up to 3% lower than one of 216 sites, and another structure for H beside Pt or Ag. Harder PAW files at 950 eV changed 115 defects' modes by 0.5% on average and 7% at most. Moving every atom changed three defects' by at most 0.2%. A mode near a band's edge can count as local in one cell and not in another, and one can be missed if it's weakly localised, above all in a gap, or if it lies mostly on a displaced neighbour. Under 1,000 cm⁻¹ HSE06's values, which come from its forces, are now and then rough. ", "definitions": "A local mode here lies outside the perfect crystal's phonon bands (over 1% above their top, or in a gap and 2.5% clear of them), and has at least 30% of its kinetic energy on the light atoms and their neighbours. The defect's other atoms may have modes of their own, which are given apart, and only where they were calculated and lie over 2% above the bands. The point group is that of the atoms within about 3 Å of the defect, to 0.05 Å. Modes that it makes degenerate are given as one, at their mean, since the cell's shape and its k-points can split them, and can lower the point group too. Wavenumbers are harmonic unless they're called anharmonic, and are for each element's commonest isotope. Whether a mode shows in infrared absorption or Raman scattering isn't calculated. A light atom's force constants and own wavenumbers are with every other atom held, along its three principal axes, and aren't lines of a spectrum. Its quartiles are those of the wavenumbers among which its kinetic energy along that axis is shared once all atoms move. Inside the host's bands these are rough, since they rest mostly on the perfect crystal's force constants, and are no sharp lines. A small v is a vacancy.", "structure_in_r²SCAN": {"shape": "One Mg lies on a 4-fold site of Ga, with 4 As at 2.53 to 2.57 Å. One B lies on a 4-fold site of Ga, with 4 As at 2.14 to 2.19 Å. Those two atoms are 3.99 Å apart.", "point_group": "Cs", "atoms_Å": {"Mg#1": "0.000 0.000 0.000", "B#2": "-2.825 -2.824 0.002", "As#3": "-1.590 -1.590 1.234", "As#4": "-4.076 -4.076 1.231", "As#5": "-4.053 -1.539 -1.285", "As#6": "-1.539 -4.052 -1.284", "As#7": "1.506 -1.403 -1.475", "As#8": "-1.403 1.506 -1.476", "As#9": "1.497 1.498 1.425"}, "largest_force_left_eV/Å": 0.006}, "electrons_in_r²SCAN": {"net_spin_μB": 0, "least_gap_within_one_spin_at_the_k_point_eV": 1.57, "energies_of_other_net_spins_above_it_unrelaxed_with_64_sites_and_one_k_point_eV": {"2 μB": 1.56}}, "top_of_the_host's_phonon_bands_in_r²SCAN": "285 cm⁻¹, from the force constants of a perfect cell of 216 sites. Those lack the long-range field of the longest longitudinal optical waves, which may lie higher, or in a gap. Without that field a gap among the optical bands can also close, and a mode in it then isn't listed.", "local_modes": [{"r²SCAN_wavenumber_cm⁻¹": 528, "degeneracy": 1, "lies": "85% above the host's phonon bands", "shares_of_its_kinetic_energy": {"B#2": 0.94, "As#3": 0.04}, "moves_for_a_longest_of_1": {"B#2": "-0.70 -0.70 -0.16", "As#3": "0.05 0.05 0.03", "As#4": "0.04 0.04 -0.02"}, "changes_of_bonds_with_those_moves": {"B#2–As#3": 0.97, "B#2–As#4": -0.77}, "direction_of_B#2's_move": "9° from a ⟨110⟩ direction", "isotopes_in_r²SCAN": [{"change": "¹⁰B in place of ¹¹B at B#2", "wavenumber_cm⁻¹": 552, "shift_cm⁻¹": 24.0}], "by_method_with_64_sites_and_one_k_point_cm⁻¹": {"r²SCAN": 534, "HSE06": 558, "PBEsol": 542, "RPBE": 555}, "methods'_range_as_%_of_their_mean": 4.4}, {"r²SCAN_wavenumber_cm⁻¹": 489, "degeneracy": 1, "lies": "71% above the host's phonon bands", "shares_of_its_kinetic_energy": {"B#2": 0.94, "As#4": 0.02}, "moves_for_a_longest_of_1": {"B#2": "0.10 0.12 -0.99", "As#4": "-0.03 -0.03 0.05"}, "changes_of_bonds_with_those_moves": {"B#2–As#3": 0.47, "B#2–As#4": 0.75, "B#2–As#5": -0.63, "B#2–As#6": -0.61}, "direction_of_B#2's_move": "9° from a ⟨100⟩ direction", "isotopes_in_r²SCAN": [{"change": "¹⁰B in place of ¹¹B at B#2", "wavenumber_cm⁻¹": 511, "shift_cm⁻¹": 22.3}], "by_method_with_64_sites_and_one_k_point_cm⁻¹": {"r²SCAN": 496, "HSE06": 521, "PBEsol": 506, "RPBE": 518}, "methods'_range_as_%_of_their_mean": 4.8}, {"r²SCAN_wavenumber_cm⁻¹": 470, "degeneracy": 1, "lies": "65% above the host's phonon bands", "shares_of_its_kinetic_energy": {"B#2": 0.94, "As#6": 0.02, "As#5": 0.02}, "moves_for_a_longest_of_1": {"B#2": "-0.71 0.71 0.01", "As#5": "0.04 -0.04 0.02", "As#6": "0.04 -0.04 -0.02"}, "changes_of_bonds_with_those_moves": {"B#2–As#5": -0.86, "B#2–As#6": 0.87}, "direction_of_B#2's_move": "1° from a ⟨110⟩ direction", "isotopes_in_r²SCAN": [{"change": "¹⁰B in place of ¹¹B at B#2", "wavenumber_cm⁻¹": 491, "shift_cm⁻¹": 21.4}], "by_method_with_64_sites_and_one_k_point_cm⁻¹": {"r²SCAN": 461, "HSE06": 483, "PBEsol": 468, "RPBE": 488}, "methods'_range_as_%_of_their_mean": 5.8}, {"r²SCAN_wavenumber_cm⁻¹": 331, "degeneracy": 1, "lies": "16% above the host's phonon bands", "shares_of_its_kinetic_energy": {"Mg#1": 0.75, "As#8": 0.12, "As#7": 0.11}, "moves_for_a_longest_of_1": {"Mg#1": "0.72 -0.70 0.01", "As#7": "-0.14 0.12 0.13", "As#8": "-0.12 0.14 -0.13"}, "changes_of_bonds_with_those_moves": {"Mg#1–As#7": -1.03, "Mg#1–As#8": 1.04}, "direction_of_Mg#1's_move": "1° from a ⟨110⟩ direction", "isotopes_in_r²SCAN": [{"change": "²⁶Mg in place of ²⁴Mg at Mg#1", "wavenumber_cm⁻¹": 321, "shift_cm⁻¹": -9.6}]}, {"r²SCAN_wavenumber_cm⁻¹": 328, "degeneracy": 1, "lies": "15% above the host's phonon bands", "shares_of_its_kinetic_energy": {"Mg#1": 0.75, "As#9": 0.12, "As#3": 0.1}, "moves_for_a_longest_of_1": {"Mg#1": "-0.69 -0.71 -0.14", "As#3": "0.13 0.13 -0.08", "As#9": "0.14 0.13 0.13"}, "changes_of_bonds_with_those_moves": {"Mg#1–As#9": 1.13, "Mg#1–As#3": -1.01}, "direction_of_Mg#1's_move": "8° from a ⟨110⟩ direction", "isotopes_in_r²SCAN": [{"change": "²⁶Mg in place of ²⁴Mg at Mg#1", "wavenumber_cm⁻¹": 319, "shift_cm⁻¹": -9.6}]}, {"r²SCAN_wavenumber_cm⁻¹": 319, "degeneracy": 1, "lies": "12% above the host's phonon bands", "shares_of_its_kinetic_energy": {"Mg#1": 0.72, "As#7": 0.08, "As#8": 0.07, "As#3": 0.06, "As#9": 0.03}, "moves_for_a_longest_of_1": {"Mg#1": "-0.10 -0.09 0.99", "B#2": "0.03 0.03 -0.05", "As#3": "0.10 0.10 -0.08", "As#7": "0.11 -0.09 -0.11", "As#8": "-0.09 0.11 -0.11", "As#9": "-0.07 -0.07 -0.08"}, "changes_of_bonds_with_those_moves": {"Mg#1–As#7": 0.77, "Mg#1–As#8": 0.76, "Mg#1–As#9": -0.57, "Mg#1–As#3": -0.75}, "direction_of_Mg#1's_move": "8° from a ⟨100⟩ direction", "isotopes_in_r²SCAN": [{"change": "²⁶Mg in place of ²⁴Mg at Mg#1", "wavenumber_cm⁻¹": 310, "shift_cm⁻¹": -8.9}]}], "light_atoms_in_r²SCAN": [{"atom": "B#2", "neighbours_Å": {"As#3": 2.137, "As#4": 2.155, "As#5": 2.194, "As#6": 2.195}, "principal_axes": [{"axis": "-0.70 -0.70 -0.17", "force_constant_eV/Å²": 10.6, "own_wavenumber_cm⁻¹": 512, "quartiles_cm⁻¹": [530, 530, 530]}, {"axis": "-0.11 -0.13 0.99", "force_constant_eV/Å²": 9.12, "own_wavenumber_cm⁻¹": 475, "quartiles_cm⁻¹": [490, 490, 490]}, {"axis": "-0.71 0.71 0.01", "force_constant_eV/Å²": 8.42, "own_wavenumber_cm⁻¹": 456, "quartiles_cm⁻¹": [470, 470, 470]}]}, {"atom": "Mg#1", "neighbours_Å": {"As#7": 2.532, "As#8": 2.533, "As#9": 2.553, "As#3": 2.565}, "principal_axes": [{"axis": "-0.71 0.70 -0.01", "force_constant_eV/Å²": 7.69, "own_wavenumber_cm⁻¹": 295, "quartiles_cm⁻¹": [280, 330, 330]}, {"axis": "0.69 0.70 0.18", "force_constant_eV/Å²": 7.62, "own_wavenumber_cm⁻¹": 294, "quartiles_cm⁻¹": [330, 330, 330]}, {"axis": "-0.13 -0.13 0.98", "force_constant_eV/Å²": 7.04, "own_wavenumber_cm⁻¹": 283, "quartiles_cm⁻¹": [260, 320, 320]}]}], "bonds_by_method_with_64_sites_and_one_k_point_Å": {"mean from B#2 to As#3, As#4, As#5 and As#6": {"r²SCAN": 2.169, "HSE06": 2.159, "PBEsol": 2.157, "RPBE": 2.152}, "mean from Mg#1 to As#7, As#8, As#9 and As#3": {"r²SCAN": 2.545, "HSE06": 2.545, "PBEsol": 2.549, "RPBE": 2.533}}, "host_crystal": {"primitive_cell_Å": ["2.8340 -2.8341 0.0000", "-2.8340 0.0000 -2.8340", "2.8340 2.8341 0.0000"], "supercell_matrices": {"64 sites": [[2, 4, 2], [2, 0, 2], [2, 0, -2]]}}, "run_times": ["r²SCAN relaxation, force constants and local modes, in VASP, in the small cell, on a 2×2×2 k-mesh (64 atoms): 4,395 s on 32 vCPUs (Intel Xeon).", "r²SCAN relaxation and displacements, in VASP, in the small cell (64 atoms): 1,450 s on 16 vCPUs (AMD EPYC).", "HSE06 relaxation and displacements, in VASP, in the small cell (64 atoms): 1,862 s on 32 vCPUs (Intel Xeon).", "PBEsol relaxation and displacements, in VASP, in the small cell (64 atoms): 294 s on 16 vCPUs (AMD EPYC).", "RPBE relaxation and displacements, in VASP, in the small cell (64 atoms): 737 s on 16 vCPUs (AMD EPYC).", "r²SCAN single point at another spin, in VASP, in the small cell (64 atoms): 111 s on 32 vCPUs (Intel Xeon)."]}